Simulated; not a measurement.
{"formula": "Fe8RuS8", "space_group": "Fm-3m", "property": "magnetic ground state among collinear orders", "method": {"name": "r²SCAN", "program": "dft", "known_error": "On metals of V to Ni other than oxides and halides in our tests, it told rightly whether a magnet has a net moment or is an antiferromagnet in 82 of 96, made strong magnets' net moments 14% too large on average, and gave moments to 13 of 22 that have no magnetic order. Its competing phases and elements may have used any of our builds. Put on one zero, their energies agreed within 0.13 meV per atom in nine of ten, but about one magnetic run in fifty ended in another state."}, "notes": ["The moments are spins alone, and a site's is that within a sphere whose radius is about 0.4 of its atom's shortest bond.", "A label such as S2 counts that element's sites, in the structure's order.", "Plain r²SCAN's moments in the antiferromagnetic metals that we tested were about right where the measured ones are large, but 1 to 2 μB too high where those are about 2 μB or less. Plain r²SCAN also gives moments, small or large, to many metals that have no magnetic order."], "caution": "Some of these results are doubtful; see the notes after them.", "structure": {"cell": {"a": 10.339}, "sites": [["Fe", "32f", 0.3759, 0.3759, 0.3759], ["Ru", "4a", 0, 0, 0], ["S", "8c", 0.25, 0.25, 0.25], ["S", "24e", 0.2347, 0, 0]], "relaxed_in": "r²SCAN", "starting_structure": "a guess, made by putting other elements into another crystal's structure, and relaxing or resizing it with learned potentials"}, "values": {"magnetic_order": "antiferromagnetic", "kind_of_order_is_decided_in_this_method": true, "net_moment_μB_per_formula_unit": 0.0, "site_moments_μB": {"Fe": [2.93, -2.93], "S2": [0.14, -0.14, 0.0]}, "list_of_orders": [{"order": "spins opposed in none of the Fe–Fe pairs at 2.54 Å, 2/3 at 3.77 Å and 2/3 at 4.55 Å", "energy_meV_per_magnetic_atom": -54}, {"order": "the ground state's order (spins opposed in 1/3 of the Fe–Fe pairs at 2.54 Å, 2/3 at 3.77 Å and 1/3 at 4.55 Å)", "energy_meV_per_magnetic_atom": -48}, {"order": "spins opposed in 1/3 of the Fe–Fe pairs at 2.54 Å, 2/3 at 3.77 Å and all at 4.55 Å", "energy_meV_per_magnetic_atom": -24}, {"order": "spins opposed in half of the Fe–Fe pairs at 2.54 Å, 2/3 at 3.77 Å and half at 4.55 Å", "energy_meV_per_magnetic_atom": -15.9}, {"order": "parallel spins on Fe with Ru opposed", "energy_meV_per_magnetic_atom": 0}, {"order": "spins opposed in all of the Fe–Fe pairs at 2.54 Å, 2/3 at 3.77 Å and 1/3 at 4.55 Å", "energy_meV_per_magnetic_atom": 131}]}, "ground_state": {"method": "r²SCAN", "program": "dft", "energy_above_hull_meV_per_atom": 31}, "notes_on_the_results": {"notes": ["By their coarse meshes of k-points, the list's energies can be several meV off.", "Spins are opposed in 1/3 of the Fe–Fe pairs at 2.57 Å and in 2/3 at 3.63 Å.", "This is the lowest state found from 22 collinear starts. The list's distances and energies, per Fe, are from rougher runs with fewer k-points, on the structure relaxed from parallel spins. With the two compared states relaxed and with the full k-points, this state lies 98 meV per Fe below the state whose large Fe spins are parallel. The order that is lowest in the list ends 39 meV per Fe above this one. The list leaves out further states, from −13.2 up.", "In its magnetic order, a distortion strains the crystal by up to 2.8% and shifts atoms by up to 0.09 Å, which is averaged out in the structure that is given. Before that averaging, Fe has 4 S at 2.25 to 2.35 Å."]}}